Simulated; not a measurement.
{"film": "amorphous In–Sn–Zn oxide (In:Sn:Zn = 4:1:1)", "defect": "an oxygen vacancy", "series": "Oxygen vacancies in amorphous In–Sn–Zn oxide (In:Sn:Zn = 4:1:1), from site to site", "method": "Plane-wave PAW DFT in our DFT code, at the one k-point (¼, ¼, ¼) and at the film's own fixed lattice. r²SCAN found the structures, with the middle of a smooth cutoff at 330 eV in the searches and then at 540 eV. HSE06, DD-PBE0 and HISS are single points at those structures, at 510 eV. DD-PBE0 has 1/ε∞ = 0.248 of exact exchange, by the film's calculated ε∞, and HISS is a double range-separated hybrid. An even number of electrons was relaxed without spin, and then tested for a lower magnetic state in r²SCAN, but in the hybrids only at saddles with a narrow gap. \"HSE06, relaxed\" is no single point, but has each structure converged again in HSE06. At each charge DFT relaxed starting structures about the site, and for a full shell that stayed there a learned potential proposed more. The lowest form at the site was taken, which needn't be the lowest in the cell. Where hops were searched, it then settled, step by step, into any lower minimum that it reaches with its electrons kept, either over less than 0.2 eV or, if that minimum is no hop away, by a way no higher than its lowest hop. Values are for the settled form unless they say otherwise. A vacancy lies at that O site of the perfect film which is left over when all O are matched to those by the least movement, so it can move while trapped electrons stay on some of the same metals. An ionised one often settles at another site, and its main level then includes that move. Annealing, which wasn't done, would let an ionised one find lower sites and the glass close up further about it, and so raise its levels. Where no other start held two electrons, some moved metals or an O by 1 to 3 Å to make room for them, and how fast such a form arises is unknown. A hop moves an O or H by over 1.5 Å to another site, or changes what an H is bonded to. It keeps any trapped electrons at every minimum and saddle on its way, and in r²SCAN has a barrier back of at least 0.15 eV. Its barrier is r²SCAN's highest saddle over the start, with no zero-point energy or correction for images. Where it has several, those within 0.1 eV of that one were tested too, and some lower ones, as where its prefactor is large. Its rate adds the waiting time over any of them that lengthens the wait by a quarter or more in some method. An untested one may still be the slowest. A rate is along that one way, and counts no time in any minimum but the start. A hop's end may fall further. A single hop may be undone, so these aren't the activation energies of diffusion. Climbing-image nudged elastic bands (NEBs) ran towards the likeliest neighbouring minima. A saddle was sought at each hump, and any that converged was relaxed down both sides, until saddles, or NEBs with no hump, joined the two ends, or a few rounds had run. The lowest hops found are given, with each sort of end in turn. Rates are from harmonic transition-state theory with quantum modes and no thermal expansion, times Skodje and Truhlar's tunnelling factor for a parabolic barrier. A prefactor is one saddle's rate divided by exp(−barrier/kT), so it includes the zero-point energy, which the barrier leaves out. Every method's rate has r²SCAN's prefactor, in which any other mode within 15 cm⁻¹ of zero counts as 15. The modes are the whole cell's, at the lower cutoff. Structures and charges are r²SCAN's. A metal counts as bonded to O and to H within 2.65 and 2.45 Å for In, 2.6 and 2.35 Å for Sn and 2.5 and 2.25 Å for Zn. A bond to O is broken or made if it passes that by 0.15 Å on both sides. Coordinates are in Å from the O, the vacant site, the H or the middle of two H.", "film's_making": "The film is modelled by 6 cubic and periodic cells of 150 atoms, with no surface and no hydrogen of their own. They're fully oxidised (In at +3, Sn at +4, Zn at +2), so no cation dopes them, and they have no carriers. A learned potential cooled each from a melt, at 30 K/ps from 1,900 to 700 K, at no pressure. Its cations began mixed at random, and cells so small can't show whether they would separate. r²SCAN relaxed the cells to zero pressure, though a cube keeps a shear stress, mostly of 1 to 2 GPa, and aged them: it put a vacancy (neutral, and +2) or a proton at each O, or a hydride beside each metal atom, relaxed, undid that and relaxed again, and kept forms that were over 0.04 eV lower with no O–O or metal–metal bond. A wider search can still find lower ones. A sputtered or ALD film isn't made so, and its structure may differ.", "known_errors": "A random sample of defects was repeated, across some tens of amorphous oxides of In or Sn with various other cations. At the same structures, 55 r²SCAN barriers differed in VASP by 0.04 eV (root mean square; 5% of their mean). Against the RPA at the same structures, 227 barriers differed by 14% of their mean in r²SCAN, 8% in HSE06, 7% in DD-PBE0 and 18% in HISS (root mean squares). On average r²SCAN's were 7% lower, and HISS's 7% higher. The following tests are of the same methods in amorphous In–Ga–Zn oxides, and not in this film. At 34 sites r²SCAN's search was repeated with twice the effort and another seed. Of their 50 lowest barriers, 37 stayed within 0.05 eV. The rest moved by a median of 24%, and three several-fold, mostly as the defect began in another form. At the full cutoff and with opposite finite differences, 12 hops' r²SCAN prefactors moved by 0.08 of a decade (root mean square; 20%), but the harmonic approximation itself wasn't tested. Converged again in cells eight times as large, in r²SCAN at the lower cutoff, 61 barriers moved by 0.10 eV (root mean square; 12% of their mean), and most where the defect rearranges the film widely. Nine more had saddles whose filled level lay over r²SCAN's conduction edge or within 0.3 eV of it, and at least four of those ionised. Even with their electrons kept at the defect, the nine fell by 25% on average (17% in HSE06 at those structures), and two by over 75%. ", "lab_check": "Nothing that this method gives for defects in this film has been checked against measurements. Against six measured amorphous oxides with Sn or Mg, HSE06's gaps were on average 31% too narrow, and HISS's and DD-PBE0's 12 and 15% off (root mean squares). What follows is of the same method in oxides of In, Ga and Zn alone. We found no measured barrier or rate that is known to be this defect's, so these values are unchecked. Models of films' anneals and transistors' drift that were built on like calculations have missed their tests against measurements.", "cell": {"atoms": "In40 Sn10 Zn10 O90", "side_Å": 12.47, "film's_density_g/cm³": 6.72}, "site": "cell 2, site 80 (In4), an O that was chosen at random, apart from its cell's others, but its defect then led to a lower form of the cell, in which it needn't be a typical one", "charges": [{"charge": "+2", "start": {"vacant_O_site_in_the_perfect_film": {"its_metals_(and_how_many_O_each_has)": "In at 2.06 Å (5 O), In at 2.15 Å (5 O), In at 2.18 Å (6 O), In at 2.34 Å (6 O)", "Bader_charge_e": -1.28, "electron's_potential_energy_over_the_mean_at_O_eV": -0.08}}, "search": "12 relaxations at neighbouring places, 14 NEBs and 15 saddles", "hops": [{"hop": "the vacancy moves", "saddles_on_the_way": 2, "film's_change": {"furthest_move": "O by 1.79 Å", "move_over_0.5_Å": "5 O, 1 Zn and 1 In", "bonds_broken": "6 In–O, 1 Sn–O and 2 Zn–O", "bonds_made": "6 In–O and 1 Zn–O"}, "saddle": {"its_unstable_mode_moves_most": "O", "moving_O's_metals": "In at 2.05 Å (5 O), In at 2.09 Å (5 O), In at 2.16 Å (5 O)", "atoms_within_3.5_Å_of_the_moving_O_xyz": "O 0.00 0.00 0.00; In 1.38 1.39 0.62; In 0.55 -1.95 0.50; In -2.10 -0.24 -0.44; O -1.73 -2.03 0.57; O 2.39 -1.30 -0.27; O 0.08 2.76 -0.28; In 1.70 -0.72 -2.24; O -1.72 0.93 -2.26; O -0.15 -1.57 -2.64; O -2.77 1.33 0.70; O 1.15 1.53 2.70", "imaginary_wavenumber_cm⁻¹": 71}, "end": {"metals_about_the_emptied_site": "In4"}, "end_over_the_start_eV": {"r²SCAN": 0.1, "HSE06": 0.14, "DD-PBE0": 0.14, "HISS": 0.33, "HSE06, relaxed": 0.13}, "barrier_eV": {"r²SCAN": 0.62, "HSE06": 0.66, "DD-PBE0": 0.66, "HISS": 0.83, "HSE06, relaxed": 0.64}, "barrier's_range_across_methods": {"eV": 0.22, "percent_of_their_mean": 32}, "zero-point_change_eV": -0.03, "rates": {"100 °C": {"prefactor_THz": 11.0, "log10_of_the_rate_per_second": {"r²SCAN": 4.7, "HSE06": 4.1, "DD-PBE0": 4.1, "HISS": 1.8, "HSE06, relaxed": 4.5}, "range_in_decades": 2.9}, "250 °C": {"prefactor_THz": 9.8, "log10_of_the_rate_per_second": {"r²SCAN": 7.0, "HSE06": 6.6, "DD-PBE0": 6.6, "HISS": 4.9, "HSE06, relaxed": 6.9}, "range_in_decades": 2.1}, "400 °C": {"prefactor_THz": 9.2, "log10_of_the_rate_per_second": {"r²SCAN": 8.3, "HSE06": 8.0, "DD-PBE0": 8.0, "HISS": 6.7, "HSE06, relaxed": 8.2}, "range_in_decades": 1.6}}}, {"hop": "the vacancy moves", "saddles_on_the_way": 1, "film's_change": {"furthest_move": "O by 2.04 Å", "move_over_0.5_Å": "4 O and 2 In", "bonds_broken": "4 In–O, 1 Sn–O and 1 Zn–O", "bonds_made": "6 In–O and 1 Zn–O"}, "saddle": {"its_unstable_mode_moves_most": "O", "moving_O's_metals": "In at 2.13 Å (5 O), In at 2.14 Å (5 O), In at 2.29 Å (6 O)", "atoms_within_3.5_Å_of_the_moving_O_xyz": "O 0.00 0.00 0.00; In -1.56 -0.69 1.28; In 0.09 1.83 -1.12; In 1.87 -1.05 -0.79; In 1.61 0.58 2.14; O 0.35 -2.21 -1.59; O 1.54 0.68 -2.19; O -0.01 -0.52 2.85; Sn -1.42 -1.43 -2.08; O -1.59 2.48 -0.10; O 2.31 -1.37 1.32; O -2.43 -1.82 -0.35; O 0.67 2.43 1.81; In 0.79 -2.50 2.17; O -2.50 0.81 2.24", "imaginary_wavenumber_cm⁻¹": 113}, "end": {"metals_about_the_emptied_site": "In4"}, "end_over_the_start_eV": {"r²SCAN": 0.75, "HSE06": 0.69, "DD-PBE0": 0.69, "HISS": 0.74, "HSE06, relaxed": 0.67}, "barrier_eV": {"r²SCAN": 0.95, "HSE06": 0.8, "DD-PBE0": 0.8, "HISS": 0.74, "HSE06, relaxed": 0.8}, "barrier's_range_across_methods": {"eV": 0.2, "percent_of_their_mean": 25}, "zero-point_change_eV": 0.02, "rates": {"100 °C": {"prefactor_THz": 5.7, "log10_of_the_rate_per_second": {"r²SCAN": 0.0, "HSE06": 1.9, "DD-PBE0": 1.9, "HISS": 2.7, "HSE06, relaxed": 2.0}, "range_in_decades": 2.7}, "250 °C": {"prefactor_THz": 6.6, "log10_of_the_rate_per_second": {"r²SCAN": 3.7, "HSE06": 5.1, "DD-PBE0": 5.1, "HISS": 5.6, "HSE06, relaxed": 5.1}, "range_in_decades": 1.9}, "400 °C": {"prefactor_THz": 7.1, "log10_of_the_rate_per_second": {"r²SCAN": 5.8, "HSE06": 6.8, "DD-PBE0": 6.8, "HISS": 7.3, "HSE06, relaxed": 6.9}, "range_in_decades": 1.5}}, "notes": ["In HISS there is little or no barrier back, so the end wouldn't last."]}, {"hop": "the vacancy moves", "saddles_on_the_way": 1, "film's_change": {"furthest_move": "O by 2.42 Å", "move_over_0.5_Å": "7 O and 1 In", "bonds_broken": "8 In–O and 1 Zn–O", "bonds_made": "3 In–O and 1 Zn–O"}, "saddle": {"its_unstable_mode_moves_most": "O", "moving_O's_metals": "Zn at 1.88 Å (4 O), In at 2.13 Å (6 O), Sn at 2.27 Å (6 O), In at 2.51 Å (5 O)", "atoms_within_3.5_Å_of_the_moving_O_xyz": "O 0.00 0.00 0.00; Zn -0.33 -1.39 -1.22; In -0.60 2.02 0.30; Sn 1.77 0.04 1.41; O 0.05 1.16 2.16; In -1.07 -0.83 2.11; O 2.56 -0.82 -0.27; O 0.82 -1.60 2.19; O -1.29 2.22 -1.64; O -2.30 -1.12 -1.67; O 2.63 1.70 0.35; In 2.63 0.73 -1.66; O 0.52 -3.06 -1.01; O -0.07 -0.89 -3.25; O -3.10 1.33 0.24", "imaginary_wavenumber_cm⁻¹": 113}, "end": {"metals_about_the_emptied_site": "In3Zn"}, "end_over_the_start_eV": {"r²SCAN": 0.42, "HSE06": 0.32, "DD-PBE0": 0.33, "HISS": 0.27, "HSE06, relaxed": 0.33}, "barrier_eV": {"r²SCAN": 0.95, "HSE06": 0.95, "DD-PBE0": 0.96, "HISS": 1.0, "HSE06, relaxed": 0.93}, "barrier's_range_across_methods": {"eV": 0.07, "percent_of_their_mean": 7}, "zero-point_change_eV": -0.01, "rates": {"100 °C": {"prefactor_THz": 40.0, "log10_of_the_rate_per_second": {"r²SCAN": 0.7, "HSE06": 0.7, "DD-PBE0": 0.7, "HISS": 0.1, "HSE06, relaxed": 1.0}, "range_in_decades": 0.9}, "250 °C": {"prefactor_THz": 42.0, "log10_of_the_rate_per_second": {"r²SCAN": 4.4, "HSE06": 4.4, "DD-PBE0": 4.4, "HISS": 4.0, "HSE06, relaxed": 4.6}, "range_in_decades": 0.7}, "400 °C": {"prefactor_THz": 43.0, "log10_of_the_rate_per_second": {"r²SCAN": 6.5, "HSE06": 6.5, "DD-PBE0": 6.5, "HISS": 6.1, "HSE06, relaxed": 6.6}, "range_in_decades": 0.5}}}]}, {"charge": "0", "start": {"vacant_O_site_in_the_perfect_film": {"its_metals_(and_how_many_O_each_has)": "In at 2.06 Å (5 O), In at 2.15 Å (5 O), In at 2.18 Å (6 O), In at 2.34 Å (6 O)", "Bader_charge_e": -1.28, "electron's_potential_energy_over_the_mean_at_O_eV": -0.08}, "trapped_electrons": {"of_the_highest_filled_level": "In with 4 O has 17% (and gains 0.57 e), In with 4 O has 10% (and gains 0.31 e)", "closest_of_those_metals": "In–In at 3.18 Å, against 3.66 in the perfect film"}}, "search": "13 relaxations at neighbouring places, 8 NEBs and 9 saddles", "ionising": "It can give electrons to the conduction band. In r²SCAN the lowest such way found has its top 0.00 eV over the start. That is only an upper bound, and has no rate, since the band lies well over its true edge at this k-point.", "hops": "None with a converged saddle and its electrons trapped all the way was found within about 3.5 eV, which doesn't show that there is none.", "notes": ["The search went on past any minimum in which its electrons stayed on the same two metals, or in the same lone pair of a Sn, Sb or Ge, and counted that as its own site."]}], "note_on_the_runs": "A run of rough relaxations has up to four, with the time of all and the steps of the longest.", "run_times": ["rough r²SCAN relaxations of a search, in our DFT code, 14 runs (149 atoms): 80 to 883 s each on 4 vCPUs (AMD EPYC, AMD EPYC 9755, Intel Xeon).", "rough r²SCAN bands, with their saddles and descents, in our DFT code, 80 runs (149 atoms): 156 to 3,991 s each on 4 vCPUs (AMD EPYC, AMD EPYC 9755, Intel Xeon).", "r²SCAN saddle search and single point, in our DFT code, 3 runs (149 atoms): 237 to 437 s each on 8 vCPUs (Intel Xeon).", "single points in HSE06, DD-PBE0, HISS, with the search for lower states, in our DFT code, 6 runs (149 atoms): 40 to 58 s each on one H100.", "HSE06 saddle search and single point, in our DFT code, 3 runs (149 atoms): 30 to 31 s each on one H100.", "r²SCAN relaxation and single point, in our DFT code, 4 runs (149 atoms): 154 to 259 s each on 8 vCPUs (AMD EPYC).", "HSE06 relaxation and single point, in our DFT code, 3 runs (149 atoms): 20 to 21 s each on one H100.", "the whole cell's rough r²SCAN force constants, by finite differences, in our DFT code, 4 runs (149 atoms): 140 to 209 s each on one H100."]}